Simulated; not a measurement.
{"film": "amorphous In–Ga–Zn oxide (In:Ga:Zn = 4:2:3)", "defect": "two H in an oxygen vacancy", "series": "Pairs of H in oxygen vacancies in amorphous In–Ga–Zn oxide (In:Ga:Zn = 4:2:3), from site to site", "method": "Plane-wave PAW DFT in our DFT code, at the one k-point (¼, ¼, ¼) and at the film's own fixed lattice. r²SCAN found the structures, with the middle of a smooth cutoff at 330 eV in the searches and then at 540 eV. HSE06, DD-PBE0 and HISS are single points at those structures, at 510 eV. DD-PBE0 has 1/ε∞ = 0.267 of exact exchange, by the film's calculated ε∞, and HISS is a double range-separated hybrid. An even number of electrons was relaxed without spin, and then tested for a lower magnetic state in r²SCAN, but in the hybrids only at saddles with a narrow gap. \"HSE06, relaxed\" is no single point, but has each structure converged again in HSE06. At each charge DFT relaxed starting structures about the site, and for a full shell that stayed there a learned potential proposed more. The lowest form at the site was taken, which needn't be the lowest in the cell. Where hops were searched, it then settled, step by step, into any lower minimum that it reaches with its electrons kept, either over less than 0.2 eV or, if that minimum is no hop away, by a way no higher than its lowest hop. Values are for the settled form unless they say otherwise. At charge 0 only forms with both H on metals were searched, and others may lie lower. At +2, which was searched less widely, the pair is H₂, or one H on metal with a hydroxyl near it. A hop moves an O or H by over 1.5 Å to another site, or changes what an H is bonded to. It keeps any trapped electrons at every minimum and saddle on its way, and in r²SCAN has a barrier back of at least 0.15 eV. Its barrier is r²SCAN's highest saddle over the start, with no zero-point energy or correction for images. Where it has several, those within 0.1 eV of that one were tested too, and some lower ones, as where its prefactor is large. Its rate adds the waiting time over any of them that lengthens the wait by a quarter or more in some method. An untested one may still be the slowest. A rate is along that one way, and counts no time in any minimum but the start. A hop's end may fall further. A single hop may be undone, so these aren't the activation energies of diffusion. Climbing-image nudged elastic bands (NEBs) ran towards the likeliest neighbouring minima. A saddle was sought at each hump, and any that converged was relaxed down both sides, until saddles, or NEBs with no hump, joined the two ends, or a few rounds had run. The lowest hops found are given, with each sort of end in turn. Rates are from harmonic transition-state theory with quantum modes and no thermal expansion, times Skodje and Truhlar's tunnelling factor for a parabolic barrier. A prefactor is one saddle's rate divided by exp(−barrier/kT), so it includes the zero-point energy, which the barrier leaves out. Every method's rate has r²SCAN's prefactor, in which any other mode within 15 cm⁻¹ of zero counts as 15. The modes are the whole cell's, at the lower cutoff. Structures and charges are r²SCAN's. In, Ga and Zn count as bonded to O within 2.65, 2.35 and 2.5 Å, and to H within 2.45, 2.2 and 2.25. A bond to O is broken or made if it passes that by 0.15 Å on both sides. Coordinates are in Å from the O, the vacant site, the H or the middle of two H.", "film's_making": "The film is modelled by 6 cubic, periodic and stoichiometric cells of 168 atoms, with no surface and no hydrogen of their own. A learned potential cooled each from a melt, at 10 K/ps from 1,900 to 700 K, at no pressure. 2 more of this film's cells were dropped for beginning to crystallise. r²SCAN relaxed the cells to zero pressure, though a cube keeps a shear stress of about 1 GPa, and aged them: it put a vacancy (neutral, and +2) or a proton at each O, or a hydride beside each metal atom, relaxed, undid that and relaxed again, and kept any form that was over 0.04 eV lower with no O–O or metal–metal bond. A wider search can still find lower ones. A sputtered or ALD film isn't made so, and its structure may differ.", "known_errors": "At 34 sites r²SCAN's search was repeated with twice the effort and another seed. Of their 50 lowest barriers, 37 stayed within 0.05 eV. The rest moved by a median of 24%, and three several-fold, mostly as the defect began in another form. At the full cutoff and with opposite finite differences, 12 hops' r²SCAN prefactors moved by 0.08 of a decade (root mean square; 20%), but the harmonic approximation itself wasn't tested. Converged again in cells eight times as large, in r²SCAN at the lower cutoff, 61 barriers moved by 0.10 eV (root mean square; 12% of their mean), and most where the defect rearranges the film widely. Nine more had saddles whose filled level lay over r²SCAN's conduction edge or within 0.3 eV of it, and at least four of those ionised. Even with their electrons kept at the defect, the nine fell by 25% on average (17% in HSE06 at those structures), and two by over 75%. At the same structures, 31 r²SCAN barriers differed in VASP by 0.05 eV (root mean square; 6%). Against the RPA at the same structures, 36 barriers of defects with H were on average 12% lower in r²SCAN, and 7 to 8% in HSE06 and DD-PBE0, while HISS's scattered by 12%. For 24 of bare vacancies, the root mean square difference was 5% in HSE06 and DD-PBE0, 10% in r²SCAN and 14% in HISS.", "lab_check": "We found no measured barrier or rate that is known to be this defect's, so these values are unchecked. Models of films' anneals and transistors' drift that were built on like calculations have missed their tests against measurements.", "cell": {"atoms": "In32 Ga16 Zn24 O96", "side_Å": 12.83, "film's_density_g/cm³": 6.04}, "site": "cell 1, site 121 (In2Ga2), an O that was chosen at random, apart from its cell's others", "charges": [{"charge": "0", "start": {"vacant_O_site_in_the_perfect_film": {"its_metals_(and_how_many_O_each_has)": "Ga at 1.89 Å (4 O), Ga at 1.92 Å (5 O), In at 2.29 Å (5 O), In at 2.30 Å (6 O)", "Bader_charge_e": -1.32, "electron's_potential_energy_over_the_mean_at_O_eV": -0.45}, "hydrogen_is": "two H on metals", "hydrogen": [{"nearest_O_Å": 2.476, "its_metals": "Ga at 1.56 Å (3 O), Ga at 1.91 Å (3 O)", "other_H_Å": 2.083, "Bader_charge_e": -0.44}, {"nearest_O_Å": 2.448, "its_metals": "Ga at 1.72 Å (3 O), In at 2.09 Å (4 O), In at 2.18 Å (5 O)", "other_H_Å": 2.083, "Bader_charge_e": -0.5}]}, "search": "31 relaxations at neighbouring places, 17 NEBs and 22 saddles", "ionising": "It can give electrons to the conduction band, as it becomes one H on metal and a hydroxyl. In r²SCAN the lowest such way found has its top 1.18 eV over the start. That is only an upper bound, and has no rate, since the band lies well over its true edge at this k-point.", "hops": [{"hop": "H moves among the metals", "saddles_on_the_way": 1, "H_moves_Å": [0.88, 2.1], "film's_change": {"furthest_move": "Ga by 0.56 Å", "move_over_0.5_Å": "1 Ga and 1 O", "bonds_broken": "1 In–O", "bonds_made": "1 Ga–O"}, "saddle": {"its_unstable_mode_moves_most": "H", "hydrogen": [{"nearest_O_Å": 2.452, "its_metals": "Ga at 1.69 Å (3 O), Ga at 1.81 Å (4 O)", "other_H_Å": 2.093, "Bader_charge_e": -0.49}, {"nearest_O_Å": 2.315, "its_metals": "In at 1.81 Å (5 O), In at 2.03 Å (4 O)", "other_H_Å": 2.093, "Bader_charge_e": -0.47}], "atoms_within_3.5_Å_of_the_moving_H_xyz": "H 0.00 0.00 0.00; In -0.26 -0.98 -1.50; In -0.28 -0.86 1.81; H -0.60 1.91 0.61; Ga 1.17 1.97 0.24; O 1.30 0.62 1.81; O -0.47 -2.43 0.38; O -0.99 1.04 -2.07; Ga -1.76 1.77 -0.60; O 1.80 -1.73 -1.18; O 2.76 1.19 -0.52; O -1.96 0.29 2.34; O -2.38 -1.60 -1.52; Ga 2.80 -0.27 -1.67; O 0.91 3.10 -1.29", "imaginary_wavenumber_cm⁻¹": 160}, "end": {"hydrogen_is": "two H on metals", "hydrogen": [{"nearest_O_Å": 2.468, "its_metals": "Ga at 1.58 Å (3 O)", "other_H_Å": 2.277, "Bader_charge_e": -0.46}, {"nearest_O_Å": 2.422, "its_metals": "Ga at 1.64 Å (4 O), In at 1.88 Å (5 O)", "other_H_Å": 2.277, "Bader_charge_e": -0.47}]}, "end_over_the_start_eV": {"r²SCAN": 0.08, "HSE06": 0.12, "DD-PBE0": 0.12, "HISS": 0.17, "HSE06, relaxed": 0.12}, "barrier_eV": {"r²SCAN": 0.4, "HSE06": 0.48, "DD-PBE0": 0.5, "HISS": 0.66, "HSE06, relaxed": 0.48}, "barrier's_range_across_methods": {"eV": 0.27, "percent_of_their_mean": 52}, "zero-point_change_eV": -0.08, "rates": {"100 °C": {"prefactor_THz": 72.0, "log10_of_the_rate_per_second": {"r²SCAN": 8.5, "HSE06": 7.3, "DD-PBE0": 7.1, "HISS": 4.9, "HSE06, relaxed": 7.3}, "range_in_decades": 3.6, "H's_rate_over_D's": 1.3}, "250 °C": {"prefactor_THz": 48.0, "log10_of_the_rate_per_second": {"r²SCAN": 9.9, "HSE06": 9.0, "DD-PBE0": 8.8, "HISS": 7.3, "HSE06, relaxed": 9.0}, "range_in_decades": 2.6, "H's_rate_over_D's": 1.2}, "400 °C": {"prefactor_THz": 40.0, "log10_of_the_rate_per_second": {"r²SCAN": 10.6, "HSE06": 10.0, "DD-PBE0": 9.8, "HISS": 8.6, "HSE06, relaxed": 10.0}, "range_in_decades": 2.0, "H's_rate_over_D's": 1.2}}}, {"hop": "H moves among the metals", "saddles_on_the_way": 1, "H_moves_Å": [2.13, 2.96], "film's_change": {"furthest_move": "O by 2.05 Å", "move_over_0.5_Å": "3 O, 2 Zn and 2 Ga", "bonds_broken": "1 In–O and 4 Zn–O", "bonds_made": "2 In–O, 2 Ga–O and 2 Zn–O"}, "saddle": {"its_unstable_mode_moves_most": "H", "hydrogen": [{"nearest_O_Å": 2.349, "its_metals": "Ga at 1.57 Å (3 O)", "other_H_Å": 2.766, "Bader_charge_e": -0.43}, {"nearest_O_Å": 2.104, "its_metals": "Ga at 1.64 Å (3 O), In at 1.83 Å (5 O)", "other_H_Å": 2.766, "Bader_charge_e": -0.41}], "atoms_within_3.5_Å_of_the_moving_H_xyz": "H 0.00 0.00 0.00; Ga 0.02 1.43 0.81; In 1.46 -1.08 -0.21; O -1.84 0.74 0.71; O -0.77 -1.95 -0.36; O 1.85 1.18 -0.10; Zn -2.14 -0.59 -0.96; H 0.59 1.47 2.27; O -1.36 0.34 -2.63; O 1.27 -2.31 1.61; O 1.30 -2.00 -2.06; In -2.09 -0.44 2.51; Ga -0.49 -2.63 -2.01; O -0.23 3.27 0.68; Zn -0.62 -3.12 1.23", "imaginary_wavenumber_cm⁻¹": 404}, "end": {"hydrogen_is": "two H on metals", "hydrogen": [{"nearest_O_Å": 2.366, "its_metals": "Ga at 1.61 Å (3 O), Zn at 1.77 Å (3 O)", "other_H_Å": 4.558, "Bader_charge_e": -0.43}, {"nearest_O_Å": 2.605, "its_metals": "Zn at 1.60 Å (3 O), In at 2.16 Å (5 O)", "other_H_Å": 4.558, "Bader_charge_e": -0.42}]}, "end_over_the_start_eV": {"r²SCAN": -0.4, "HSE06": -0.31, "DD-PBE0": -0.32, "HISS": -0.3}, "barrier_eV": {"r²SCAN": 1.45, "HSE06": 1.54, "DD-PBE0": 1.56, "HISS": 1.75, "HSE06, relaxed": 1.54}, "barrier's_range_across_methods": {"eV": 0.3, "percent_of_their_mean": 19}, "zero-point_change_eV": -0.06, "rates": {"100 °C": {"prefactor_THz": 180.0, "log10_of_the_rate_per_second": {"r²SCAN": -5.3, "HSE06": -6.5, "DD-PBE0": -6.8, "HISS": -9.4, "HSE06, relaxed": -6.5}, "range_in_decades": 4.1, "H's_rate_over_D's": 1.2}, "250 °C": {"prefactor_THz": 160.0, "log10_of_the_rate_per_second": {"r²SCAN": 0.3, "HSE06": -0.6, "DD-PBE0": -0.8, "HISS": -2.7, "HSE06, relaxed": -0.6}, "range_in_decades": 2.9, "H's_rate_over_D's": 1.2}, "400 °C": {"prefactor_THz": 160.0, "log10_of_the_rate_per_second": {"r²SCAN": 3.4, "HSE06": 2.7, "DD-PBE0": 2.6, "HISS": 1.1, "HSE06, relaxed": 2.7}, "range_in_decades": 2.3, "H's_rate_over_D's": 1.2}}, "notes": ["At the end, relaxing in HSE06 led to another structure, with a move of 0.6 Å, so that has no value."]}, {"hop": "from two H on metals to H₂", "saddles_on_the_way": 1, "H_moves_Å": [2.41, 1.01], "film's_change": {"furthest_move": "Ga by 0.42 Å", "bonds_broken": "1 In–O"}, "saddle": {"its_unstable_mode_moves_most": "H", "hydrogen": [{"nearest_O_Å": 2.348, "its_metals": "Ga at 1.85 Å (3 O), Ga at 2.15 Å (3 O), In at 2.41 Å (4 O)", "other_H_Å": 0.896, "Bader_charge_e": -0.02}, {"nearest_O_Å": 2.351, "its_metals": "In at 2.02 Å (4 O), In at 2.13 Å (5 O)", "other_H_Å": 0.896, "Bader_charge_e": -0.29}], "atoms_within_3.5_Å_of_the_moving_H_xyz": "H 0.00 0.00 0.00; H -0.40 -0.80 -0.05; Ga -1.15 1.09 -0.97; Ga 1.49 1.50 -0.41; O 1.71 -0.39 1.56; In 0.11 -1.72 1.68; O -0.39 0.27 -2.45; In 0.22 -1.72 -1.87; O -1.49 -0.42 2.15; O -2.82 0.20 -0.78; O 0.03 -3.11 0.08; O -1.53 2.86 -0.71; O 2.17 -2.20 -1.27; O 3.16 0.62 -0.93; O 2.04 2.48 1.11", "imaginary_wavenumber_cm⁻¹": 389}, "end": {"hydrogen_is": "H₂", "hydrogen": [{"nearest_O_Å": 2.177, "its_metals": "Ga at 2.06 Å (3 O), In at 2.19 Å (4 O)", "other_H_Å": 0.754, "Bader_charge_e": -0.17}, {"nearest_O_Å": 1.835, "its_metals": "In at 2.35 Å (5 O)", "other_H_Å": 0.754, "Bader_charge_e": 0.1}], "trapped_electrons": {"of_the_highest_filled_level": "Ga with 4 O has 17% (and gains 0.59 e), Ga with 3 O has 16% (and gains 0.55 e)", "closest_of_those_metals": "Ga–Ga at 2.61 Å, against 3.19 in the perfect film"}}, "end_over_the_start_eV": {"r²SCAN": 1.35, "HSE06": 1.46, "DD-PBE0": 1.5, "HISS": 1.78, "HSE06, relaxed": 1.45}, "barrier_eV": {"r²SCAN": 1.64, "HSE06": 1.75, "DD-PBE0": 1.79, "HISS": 2.02, "HSE06, relaxed": 1.76}, "barrier's_range_across_methods": {"eV": 0.38, "percent_of_their_mean": 21}, "zero-point_change_eV": -0.08, "rates": {"100 °C": {"prefactor_THz": 140.0, "log10_of_the_rate_per_second": {"HSE06": -9.5, "DD-PBE0": -10.0, "HISS": -13.2, "HSE06, relaxed": -9.6}, "range_in_decades": 3.7, "H's_rate_over_D's": 1.4}, "250 °C": {"prefactor_THz": 98.0, "log10_of_the_rate_per_second": {"HSE06": -2.9, "DD-PBE0": -3.3, "HISS": -5.5, "HSE06, relaxed": -2.9}, "range_in_decades": 2.6, "H's_rate_over_D's": 1.3}, "400 °C": {"prefactor_THz": 84.0, "log10_of_the_rate_per_second": {"HSE06": 0.8, "DD-PBE0": 0.5, "HISS": -1.2, "HSE06, relaxed": 0.8}, "range_in_decades": 2.0, "H's_rate_over_D's": 1.3}}, "notes": ["At the saddle, in r²SCAN, the highest filled level lies over the conduction edge or within 0.3 eV of it, so in a larger cell the band may take its electrons."]}]}], "note_on_the_runs": "A run of rough relaxations has up to four, with the time of all and the steps of the longest.", "run_times": ["rough r²SCAN relaxations of a search, in our DFT code, 8 runs (169 atoms): 432 to 721 s each on 8 vCPUs (AMD EPYC).", "rough r²SCAN bands, with their saddles and descents, in our DFT code, 17 runs (169 atoms): 215 to 2,664 s each on 8 vCPUs (AMD EPYC).", "r²SCAN saddle search and single point, in our DFT code, 4 runs (169 atoms): 274 to 397 s each on 8 vCPUs (AMD EPYC).", "single points in HSE06, DD-PBE0, HISS, with the search for lower states, in our DFT code, 6 runs (169 atoms): 38 to 137 s each on one H200.", "HSE06 saddle search and single point, in our DFT code, 3 runs (169 atoms): 26 to 34 s each on one H200.", "r²SCAN relaxation and single point, in our DFT code, 3 runs (169 atoms): 214 to 276 s each on 8 vCPUs (AMD EPYC).", "HSE06 relaxation and single point, in our DFT code, 3 runs (169 atoms): 25 to 32 s each on one H200.", "the whole cell's rough r²SCAN force constants, by finite differences, in our DFT code, 4 runs (169 atoms): 175 to 201 s each on one H200."]}